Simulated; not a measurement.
{"formula": "ScHf2Ir9", "space_group": "P4/mmm", "property": "plasma frequency and Fermi velocity", "method": {"name": "r²SCAN", "program": "The DFT code and BoltzTraP2 26.3.1", "known_error": "In our tests on 28 metals, its plasma frequencies missed the measured ones by 13% in the median and were mostly too high, most of all in the magnets Fe and FeSn, at 1.7 and 2.6 times the measured."}, "notes": ["BoltzTraP2 interpolated the bands from 702 irreducible k-points. The sums over the Fermi surface are at 300 K, without spin–orbit coupling. The plasma frequency is Drude's, unscreened. All electrons are taken to have one mean free path λ, which isn't calculated. Correlations that make electrons heavier are left out."], "values": {"plasma_frequency_eV": 5.33, "rms_fermi_velocity_1e5_m_per_s": 4.25, "resistivity_times_mean_free_path_1e-16_ohm_m2": 8.38, "lowest_plasma_frequency_eV": 4.88, "highest_plasma_frequency_eV": 5.54, "resistivity_times_mean_free_path_along_best_axis_1e-16_ohm_m2": 7.7, "resistivity_times_mean_free_path_along_worst_axis_1e-16_ohm_m2": 10.2}, "structure": {"cell": {"a": 3.936, "c": 11.794}, "sites": [["Sc", "1a", 0, 0, 0], ["Hf", "2g", 0, 0, 0.3321], ["Ir", "1c", 0.5, 0.5, 0], ["Ir", "2e", 0, 0.5, 0.5], ["Ir", "2h", 0.5, 0.5, 0.3332], ["Ir", "4i", 0, 0.5, 0.1663]], "relaxed_in": "r²SCAN", "starting_structure": "a guess, made by putting other elements into another crystal's structure, and relaxing or resizing it with learned potentials"}, "ground_state": {"method": "r²SCAN", "program": "dft", "energy_above_hull_meV_per_atom": 9, "magnetic_order": "none"}, "notes_on_the_results": {"notes": ["The plasma frequency is 5.54 eV in the ab plane and 4.88 along c, with a root mean square of 5.33. On their own k-mesh, these sums have 0.92 states per eV and atom at the Fermi level.", "The resistivity times λ is 7.70 × 10⁻¹⁶ Ω m² in the ab plane and 10.2 along c, with a harmonic mean of 8.38."]}, "run_times": {"this_property": ["r²SCAN single point with band energies (12 atoms, 256 k-points, bands at 56 k-points): 26 s on 4 vCPUs (AMD EPYC).", "r²SCAN single point with band energies, 6 runs (12 atoms, 256 k-points): from 14 s (bands at 126 k-points) to 31 s (bands at 320 k-points) on 16 vCPUs (AMD EPYC), summing to 2.4 min.", "BoltzTraP2, band interpolation and Boltzmann transport, 4 runs (12 atoms, 15 bands): from 4 s (56 irreducible k-points) to 13 s (702 irreducible k-points) on 4 vCPUs (AMD EPYC), summing to 33 s.", "Together these used 42 vCPU-minutes."]}}